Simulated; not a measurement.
{"formula": "LaTiRh", "space_group": "P4/nmm", "property": "magnetic ground state among collinear orders", "method": {"name": "r²SCAN", "program": "dft", "known_error": "On metals with no moment on V to Ni or in an f shell in our tests, it told rightly whether a magnet has a net moment or is an antiferromagnet in 4 of 7, gave moments to 7 of 18 that have no magnetic order, and made weak magnets' moments several times too large. Its competing phases and elements may have used any of our builds. Put on one zero, their energies agreed within 0.13 meV per atom in nine of ten, but about one magnetic run in fifty ended in another state."}, "structure": {"origin_choice": 2, "cell": {"a": 4.49, "c": 6.59}, "sites": [["La", "2c", 0.25, 0.25, 0.3729], ["Ti", "2a", 0.75, 0.25, 0], ["Rh", "2c", 0.25, 0.25, 0.8162]], "relaxed_in": "r²SCAN", "starting_structure": "a guess, made by putting other elements into a known structure and scaling its cell"}, "values": {"magnetic_order": "none", "kind_of_order_is_decided_in_this_method": true, "net_moment_μB_per_formula_unit": 0.0}, "ground_state": {"method": "r²SCAN", "program": "dft", "energy_above_hull_meV_per_atom": 57}, "notes_on_the_results": {"notes": ["No lower state came from starting with parallel or opposed spins."]}}